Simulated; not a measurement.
{"series": "Selective deposition: each precursor on a layer of nPrCOOH [butanoic acid] on amorphous Si₃N₄ with 4.3 NH₂ and 4.3 NH per nm²", "what_changes": "the precursor", "about": "These values are gathered from the members' own records, and the series may have further members that aren't given here. A pair of members is compared in the methods that have both. The methods disagree on it if two put it in opposite orders, each by more than any stated margin, and it's otherwise too close to tell if one is within that margin. Signs are counted likewise. A percentage is null where the mean size is within the margin. Agreement between methods doesn't show that they're right.", "quantities": [{"quantity": "the whole precursor's adsorption energy on the full layer, in eV", "methods_and_checks": ["Plane-wave PAW DFT on slabs in the DFT code. Learned potentials proposed the structures, r²SCAN+rVV10 converged them, and any other method is a single point on those. Energies have no zero-point terms. Each member has the fastest of its searched reactions, by transition-state theory at 250 °C and 10 Pa, so the sort can change along the series. A product can fall back until its by-product leaves, or until a further step uses it up, which is assumed to take a second. An H atom that splits off an arriving molecule on a metal is assumed not to return. The layer is one packing in a small periodic cell, on an ideal slab, and a missing molecule repeats in every cell. A real layer has a range of gaps, and boundaries and dirt, and can spread aside to make room. A co-reactant can also change it, as by hydrolysing a silane's remaining ligands. So these numbers don't say whether a real film grows. No barrier in a layer has been checked against a measurement. Forty cases on layers were searched again, from another seed and with twice the effort. In r²SCAN+rVV10, 76 bound states moved by 0.06 eV on average (5% of the binding), and three were lower by 0.2 to 0.9 eV. 126 reactions' tops moved by 0.15 eV (13% of their mean distance from the gas's level): 12 were lower by 0.2 to 1.3 eV, and 14 higher by 0.2 to 1.0. So the fastest rate at 250 °C moved over a hundredfold on 17 of 75 faces. Both searches share their potentials and their rules for sites, and can miss the same path. These are calculated steps on ideal slabs, and no forecast of whether or where a film grows, even where the methods agree. A rule that we built on such steps called 22 of 50 published cases of selective deposition rightly (44%), where always saying “no selectivity” gets 25."], "members": [{"member": "Hf(NMe₂)₄ [tetrakis(dimethylamido)hafnium]", "r²SCAN+rVV10": -0.73, "rev-vdW-DF2": -0.68, "optB88-vdW": -1.03, "HSE06-D3(BJ)": -0.78, "ωB97M-V": -0.81}, {"member": "HfCl₄ [hafnium tetrachloride]", "r²SCAN+rVV10": -1.2, "rev-vdW-DF2": -0.88, "optB88-vdW": -1.16, "HSE06-D3(BJ)": -1.33, "ωB97M-V": -1.42}, {"member": "HfCp(NMe₂)₃ [(cyclopentadienyl)tris(dimethylamido)hafnium]", "r²SCAN+rVV10": -0.88, "rev-vdW-DF2": -0.78, "optB88-vdW": -1.17, "HSE06-D3(BJ)": -0.86, "ωB97M-V": -1.02}, {"member": "Mo(CO)₆ [hexacarbonylmolybdenum]", "r²SCAN+rVV10": -0.51, "rev-vdW-DF2": -0.39, "optB88-vdW": -0.67, "HSE06-D3(BJ)": -0.53, "ωB97M-V": -0.58}, {"member": "MoO₂Cl₂ [dichlorodioxomolybdenum]", "r²SCAN+rVV10": -0.97, "rev-vdW-DF2": -0.75, "optB88-vdW": -0.98, "HSE06-D3(BJ)": -1.13}, {"member": "Ru(tmm)(CO)₃ [tricarbonyl(trimethylenemethane)ruthenium]", "r²SCAN+rVV10": -0.56, "rev-vdW-DF2": -0.51, "optB88-vdW": -0.77, "HSE06-D3(BJ)": -0.63, "ωB97M-V": -0.62}, {"member": "RuO₄ [ruthenium tetroxide]", "r²SCAN+rVV10": -0.59, "rev-vdW-DF2": -0.45, "optB88-vdW": -0.65, "HSE06-D3(BJ)": -0.54}]}, {"quantity": "the energy of the fastest reaction's top on the full layer, from the reactants, in eV"}, {"quantity": "the whole precursor's adsorption energy on the layer with one molecule missing, in eV", "methods_and_checks": ["Plane-wave PAW DFT on slabs in the DFT code. Learned potentials proposed the structures, r²SCAN+rVV10 converged them, and any other method is a single point on those. Energies have no zero-point terms. Each member has the fastest of its searched reactions, by transition-state theory at 250 °C and 10 Pa, so the sort can change along the series. A product can fall back until its by-product leaves, or until a further step uses it up, which is assumed to take a second. An H atom that splits off an arriving molecule on a metal is assumed not to return. The layer is one packing in a small periodic cell, on an ideal slab, and a missing molecule repeats in every cell. A real layer has a range of gaps, and boundaries and dirt, and can spread aside to make room. A co-reactant can also change it, as by hydrolysing a silane's remaining ligands. So these numbers don't say whether a real film grows. No barrier in a layer has been checked against a measurement. Forty cases on layers were searched again, from another seed and with twice the effort. In r²SCAN+rVV10, 76 bound states moved by 0.06 eV on average (5% of the binding), and three were lower by 0.2 to 0.9 eV. 126 reactions' tops moved by 0.15 eV (13% of their mean distance from the gas's level): 12 were lower by 0.2 to 1.3 eV, and 14 higher by 0.2 to 1.0. So the fastest rate at 250 °C moved over a hundredfold on 17 of 75 faces. Both searches share their potentials and their rules for sites, and can miss the same path. These are calculated steps on ideal slabs, and no forecast of whether or where a film grows, even where the methods agree. A rule that we built on such steps called 22 of 50 published cases of selective deposition rightly (44%), where always saying “no selectivity” gets 25."], "members": [{"member": "Hf(NMe₂)₄ [tetrakis(dimethylamido)hafnium]", "r²SCAN+rVV10": -0.78, "rev-vdW-DF2": -0.67, "optB88-vdW": -0.97, "HSE06-D3(BJ)": -0.74, "ωB97M-V": -0.83}, {"member": "HfCl₄ [hafnium tetrachloride]", "r²SCAN+rVV10": -1.49, "rev-vdW-DF2": -1.22, "optB88-vdW": -1.46, "HSE06-D3(BJ)": -1.6, "ωB97M-V": -1.66}, {"member": "HfCp(NMe₂)₃ [(cyclopentadienyl)tris(dimethylamido)hafnium]", "r²SCAN+rVV10": -0.88, "rev-vdW-DF2": -0.74, "optB88-vdW": -1.13, "HSE06-D3(BJ)": -0.84, "ωB97M-V": -1.04}, {"member": "Mo(CO)₆ [hexacarbonylmolybdenum]", "r²SCAN+rVV10": -0.65, "rev-vdW-DF2": -0.54, "optB88-vdW": -0.82, "HSE06-D3(BJ)": -0.66, "ωB97M-V": -0.69}, {"member": "MoO₂Cl₂ [dichlorodioxomolybdenum]", "r²SCAN+rVV10": -0.86, "rev-vdW-DF2": -0.66, "optB88-vdW": -0.88, "HSE06-D3(BJ)": -0.88, "ωB97M-V": -0.88}, {"member": "Ru(tmm)(CO)₃ [tricarbonyl(trimethylenemethane)ruthenium]", "r²SCAN+rVV10": -0.6, "rev-vdW-DF2": -0.54, "optB88-vdW": -0.77, "HSE06-D3(BJ)": -0.61, "ωB97M-V": -0.66}, {"member": "RuO₄ [ruthenium tetroxide]", "r²SCAN+rVV10": -0.51, "rev-vdW-DF2": -0.39, "optB88-vdW": -0.55, "HSE06-D3(BJ)": -0.38}]}, {"quantity": "the energy of the fastest reaction's top on the layer with one molecule missing, from the reactants, in eV"}]}